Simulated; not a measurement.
{"reaction": "B(CH3)2(NH2) + NH3 → B(CH3)(NH2)2 + CH4", "what": "Protolysis in the gas: the NH2 of NH3 takes the place of CH3 on B, and that leaves with its H.", "about": "One reaction of two uncharged molecules in the gas. The first is a precursor for atomic layer or chemical vapour deposition, a fragment of one or the product of its earlier exchanges, and the other a co-reactant, etchant, by-product or radical that it may meet. Such reactions run where doses overlap, and are only analogues of those on a surface. The reaction was listed by rule, so the same pair may react faster in another way, and its molecules may never have been made. Each is taken as a monomer, though some, such as BH3 and many of Al's, dimerise. Formulas show which atoms are joined, and no multiple bonds.", "method": {"program": "PySCF 2.15.1, in Gaussian basis sets with density fitting. Elements beyond Kr have scalar-relativistic core potentials, and lighter ones no relativity.", "search": "The learned potential OrbMol-v2 searched each molecule's shapes, conformers and spins. It sought the path from random guesses with the bonds half made, and by drawing the free molecules together, and followed each saddle down on both sides. Isomers of one complex are taken to interconvert freely.", "structures": "The lowest few forms of each molecule and the lowest path's saddles were relaxed in ωB97X-D3(BJ), in def2-TZVP with def2-SVP on C and H. So were that path's intermediates, and the reactants' complex and the deepest one where the potential binds them by over 34 kJ/mol, in one whole spin. That functional also gave the harmonic vibrations (by finite differences), the dipoles, the Mayer bond orders and the Hirshfeld charges, whose free atoms are spherical, spin-restricted Hartree–Fock ones.", "energies": "Single points on those structures in def2-TZVPD, with no counterpoise correction. ωB97M-V is the main method, and each molecule has the spin that is lowest in it. Open shells are unrestricted, and so is a singlet saddle, pair's complex or molecule with a partly filled d shell, where ωB97X-D3(BJ) finds that lower. Those states were tested for stability only in that functional, from which the others start. The d⁰ molecules of Cr, Ru and Os were tested too, unless a doubt says otherwise, but are taken as open shells only where all four functionals prefer that by 8 kJ/mol or more, since exact exchange favours it. Other singlet molecules are restricted and untested. r²SCAN has no exact exchange, and usually puts barriers too low. Spin–orbit coupling is left out, but for the levels of free O, OH and halogen atoms, which are from separate first-order PBE0 runs in our DFT code.", "CCSD(T)": "On restricted Hartree–Fock orbitals with a frozen core, in def2-TZVPP, plus MP2's change on going to def2-QZVPP. It isn't extrapolated to a complete basis. Transition metals' outer s and p shells, and the d shells of Ga to Br and In to I, are correlated in these valence bases with no counterpoise correction, which overbinds their saddles and complexes (by up to 26 kJ/mol, or 39%, in a few tests in MP2).", "thermal_terms": "Ideal gases at 1 bar, of rigid rotors with unscaled harmonic vibrations, each in one conformer. The entropy of modes under about 100 cm⁻¹ is damped by Grimme's formula. All the methods share these terms.", "rates": "Transition-state theory from the free reactants over each saddle, with Eckart's tunnelling. That is in series with their meeting, as hard spheres 5 Å across, and with the products' parting, by detailed balance with such a meeting (or for a single product, with its falling apart at kT/h). They're forward rates, in the limit of high pressure, with any complex in a steady state. An error of 10 kJ/mol changes one eightfold at 300 °C. The shared entropies' error can be tenfold too, and isn't in the spread."}, "known_errors": ["Against measurements on small molecules, ωB97M-V missed three of our five marks. Its reaction enthalpies are off by 7 kJ/mol on average (8%) in 27 cases with no transition metal, which passed, and by 20 (24%) in 14 with one, which missed. Its 16 rates of abstraction are off threefold on average, which passed. Its 12 other rates are off twentyfold, and their changes between like cases by 106%, which missed. The worst are its only two of transition metals: Ti(NMe2)4 with NH3 is ten million times too slow, for no known reason, and Fe(CO)4 with H2, which changes spin, 20,000 times too fast. Its 20 activation energies are off by 7 kJ/mol (42%), which missed. In that order CCSD(T), which lacks that Ti case, is off by 6%, 16%, elevenfold, eightfold and 21%. Four more cases have no calculated rate. Nearly all the rates are of silanes and germanes, and none is of Mo, W, Ru, Rh or Ir, nor of an exchange between centres, a silylation, an addition to an oxo or a transfer of O.", "In 47 random cases with a rate, most of them small, a separate search from other random starts gave one over ten times higher in 1 (2%), by 300,000 times, and over ten times lower in 2.", "DFT refines only the potential's lowest saddle for a stage, unless that fails. "], "molecules": {"B(CH3)2(NH2)": {"spin": "singlet", "reacting_bonds": ["B–C 1.58 Å, order 1.18"], "charges_e": ["B +0.18"], "dipole_D": 1.16, "symmetry_number": 2}, "NH3": {"spin": "singlet", "reacting_bonds": ["H–N 1.01 Å, order 1.00"], "dipole_D": 1.7, "symmetry_number": 3}, "B(CH3)(NH2)2": {"spin": "singlet", "reacting_bonds": ["B–N 1.42 Å, order 1.39"], "charges_e": ["B +0.18"], "dipole_D": 0.99, "symmetry_number": 2}, "CH4": {"spin": "singlet", "reacting_bonds": ["H–C 1.10 Å, order 1.00"], "dipole_D": 0.0, "symmetry_number": 12}}, "reaction_enthalpy_at_298_K_kJ_mol": {"ωB97M-V": -89.8, "PW6B95-D3(BJ)": -92.8, "PBE0-D3(BJ)": -88.1, "r²SCAN-D4": -91.1, "CCSD(T)": -87.7, "range": "5.1 kJ/mol, 6% of their mean size", "signs": "agree"}, "of_which_zero_point_kJ_mol": 0.3, "reaction_entropy_at_298_K_J_mol_K": -9.0, "ωB97M-V_reaction_free_energy_at_1_bar_kJ_mol": {"100 °C": -86.4, "200 °C": -85.6, "300 °C": -84.7, "400 °C": -83.9}, "paths": [{"whole_spin": "singlet", "tries": 160, "path": "The lowest found. A lower one may exist.", "stages": [{"saddle_between": "the reactants' complex and the products' complex, by descents on the potential, whose saddle is like this one", "imaginary_mode_cm-1": "1542i", "enthalpy_over_the_free_reactants_at_298_K_kJ_mol": {"ωB97M-V": 166.8, "PW6B95-D3(BJ)": 168.1, "PBE0-D3(BJ)": 152.6, "r²SCAN-D4": 152.3, "CCSD(T)": 173.0, "range": "20.7 kJ/mol, 13% of their mean size", "signs": "agree"}, "of_which_zero_point_kJ_mol": -3.2, "entropy_at_298_K_J_mol_K": -150.1, "parting": ["B–C 1.92 Å, order 0.67", "H–N 1.27 Å, order 0.43"], "forming": ["B–N 1.60 Å, order 0.80", "H–C 1.42 Å, order 0.41"], "other_bonds_between_the_two": ["B–H 1.51 Å, order 0.17"], "charge_on_the_first_reactants_atoms_e": -0.15, "structure_Å": "C 0.00 0.00 0.00; H 1.01 -0.42 0.14; H -0.71 -0.84 0.09; H -0.06 0.38 -1.04; B -0.31 1.18 1.03; C -0.45 0.35 2.75; H -1.10 -0.52 2.96; H 0.57 -0.04 2.66; H -0.47 1.03 3.63; N 0.63 2.31 1.09; H 1.61 2.08 1.05; H 0.49 3.01 1.80; N -1.84 1.66 0.97; H -1.46 0.98 1.98; H -2.40 1.27 0.23; H -1.99 2.65 1.08"}]}], "rates": {"°C": [100, 200, 300, 400], "log10_rate_constant_cm3_per_molecule_and_s": {"ωB97M-V": [-36.6, -31.9, -28.6, -26.2], "PW6B95-D3(BJ)": [-36.8, -32.0, -28.7, -26.3], "PBE0-D3(BJ)": [-34.6, -30.3, -27.3, -25.1], "r²SCAN-D4": [-34.6, -30.3, -27.3, -25.1], "CCSD(T)": [-37.5, -32.6, -29.2, -26.7], "range": [2.9, 2.3, 1.9, 1.6]}, "ωB97M-V_log10_chance_per_collision": [-27.4, -22.7, -19.5, -17.2], "ωB97M-V_limited_at_300_°C_by": "a saddle", "ωB97M-V_tunnelling_factor_at_the_highest_saddle": [9.0, 3.1, 2.0, 1.6]}, "run_times": ["search over shapes, conformers and spins, with the learned potential OrbMol-v2, 4 runs (4 to 12 atoms): 9 to 29 s each on 4 vCPUs (AMD EPYC, Intel Xeon).", "ωB97X-D3(BJ) relaxations and vibrations, and single points in four functionals, in PySCF, 4 runs (4 to 12 atoms): 15 to 207 s each on 4 vCPUs (AMD EPYC).", "search for a reaction's path, with the learned potential OrbMol-v2, 2 runs (16 atoms): 340 to 507 s each on 16 vCPUs (AMD EPYC).", "ωB97X-D3(BJ) saddle search and vibrations, and single points in four functionals, in PySCF (16 atoms): 861 s on 8 vCPUs (AMD EPYC).", "CCSD(T) in a triple-zeta basis, and MP2 in that and a quadruple-zeta one, in PySCF (16 atoms): 1,151 s on 16 vCPUs (AMD EPYC).", "CCSD(T) in a triple-zeta basis, and MP2 in that and a quadruple-zeta one, in PySCF, 2 runs (11 to 12 atoms): 247 to 335 s each on 8 vCPUs (AMD EPYC).", "CCSD(T) in a triple-zeta basis, and MP2 in that and a quadruple-zeta one, in PySCF, 2 runs (4 to 5 atoms): 7 to 8 s each on 4 vCPUs (AMD EPYC)."]}